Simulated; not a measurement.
{"formula": "Ta3WSe8", "space_group": "Cm", "property": "Bader charges", "method": {"name": "r²SCAN+rVV10, with Bader's analysis of the density", "program": "our DFT code", "known_error": "In our tests on over 100 crystals, our DFT code's and VASP's mean charges of an element differed by 0.01 e in the median, and by about 0.3 e at most, in perchlorates, where our DFT code's match a calculation with all the electrons."}, "notes": ["Sites are numbered by element in the order of the structure's list, and are given only where an element's atoms differ by 0.05 e or more.", "A Bader charge is not an oxidation state: in a salt it's usually smaller, and in an alloy it also counts how the atoms share the space.", "Our own script averages the atoms' charges, and gives any maximum of the density on a bond between two like atoms of a non-metal or metalloid to those atoms.", "Electrons between the atoms, as in an electride, count as an atom's unless the density has a maximum there.", "The values leave out spin–orbit coupling."], "caution": "The crystal's structure or ground state is in some doubt; see the notes after the results.", "structure": {"cell": {"a": 13.106, "b": 3.414, "c": 11.817, "beta": 98.62}, "sites": [["Ta", "2a", 0, 0, 0], ["Ta", "2a", 0.0018, 0, 0.4787], ["Ta", "2a", 0.5015, 0, 0.7346], ["W", "2a", 0.5006, 0, 0.2332], ["Se", "2a", 0.1309, 0, 0.1797], ["Se", "2a", 0.1299, 0, 0.6713], ["Se", "2a", 0.3727, 0, 0.3773], ["Se", "2a", 0.3747, 0, 0.8827], ["Se", "2a", 0.626, 0, 0.9255], ["Se", "2a", 0.6302, 0, 0.419], ["Se", "2a", 0.8694, 0, 0.1368], ["Se", "2a", 0.873, 0, 0.6282]], "relaxed_in": "r²SCAN+rVV10", "starting_structure": "a guess, made by putting other elements into another crystal's structure, and relaxing or resizing it with learned potentials"}, "values": {"mean_charges_e": {"Ta": 1.66, "W": 1.06, "Se": -0.76}, "charges_of_unlike_sites_e": {"Ta1": 1.64, "Ta2": 1.65, "Ta3": 1.71, "Se1": -0.65, "Se2": -0.82, "Se3": -0.74, "Se4": -0.82, "Se5": -0.82, "Se6": -0.74, "Se7": -0.66, "Se8": -0.82}, "mean_basin_volumes_Å3": {"Ta": 13.6, "W": 15.2, "Se": 25.7}}, "ground_state": {"method": "r²SCAN+rVV10", "program": "our DFT code", "energy_above_hull_meV_per_atom": 4, "magnetic_order": "ferromagnetic", "kind_of_order_is_decided_in_this_method": false}, "notes_on_the_results": {"notes": ["The remaining notes are on the crystal's structure and ground state.", "The magnetic order is undecided, since the lowest states are too close to rank with confidence. DFT often gives a metal weak moments that the real one lacks, so this one's may not be real."]}, "run_times": {"this_property": ["Our DFT code, r²SCAN+rVV10 single point with Bader charges (12 atoms, 400 k-points, spin-polarised): 2.5 min on 16 vCPUs (AMD EPYC)."]}}